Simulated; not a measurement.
{"property": "nucleation of a metal on a surface: a small cluster, flat against heaped", "metal": "Cu", "atoms": 6, "substrate": "Rh(111)", "series": ["Cu clusters on Rh(111), by the number of atoms", "Clusters of 6 atoms on Rh(111), by the metal", "Clusters of 6 Cu atoms, by the substrate"], "slab": "The slab was cut from the bulk crystal, and its lowest 32 atoms are held. Its cell has 64 atoms.", "method": "Plane-wave PAW DFT, with a dipole correction, a 3×3 k-mesh and 0.15 eV of Gaussian smearing, from which the energies are extrapolated to none. PBEsol (cutoff 420 eV) chose the structures. r²SCAN+rVV10 (450 eV) and RPBE (420 eV) relaxed those again wherever they give a value, with no wider search. Each of these has its own lattice constant. In the DFT code each final energy had a search for lower electronic states with collinear spins, which doesn't try every magnetic order. There is no spin–orbit, zero-point or thermal term, and no vibrations were calculated. The free atom is in each method's lowest state, which needn't be the real atom's.", "search": "The learned potentials PET-MAD-S v1.6.0 and PET-OMat-S v1.0.0 (with D3) relaxed 200 random, grown and altered starts, and any that split or came within 4.3 Å of its periodic image was dropped. PBEsol at 420 eV on a 2×2 k-mesh shifted off Γ began to relax 21 of their low structures, and went on with 8, of which 3 had the full settings. A potential also chose some of the relaxations' steps, but every structure here ends on DFT's own forces (at most 0.06 eV/Å, or 0.08 in the other relaxed methods).", "definitions": "A cluster is heaped if an atom sits on top of others, or stands over 1.2 Å above one and clearly further from the slab, so an upright one counts. Any other is called flat, and can be tilted, puckered or even three-dimensional. Either may be a saddle. One under which a bond of the slab has parted counts apart, as reacted. Reactions, alloying and defects weren't searched for. But for their difference, the energies are of the lower of flat and heaped, and a positive binding is a gain.", "known_errors": "This method missed our own marks against measurements. In r²SCAN+rVV10, dimers' binding on metals had a median error of 47% (0.09 eV; always guessing the measured median gives 34%), too strong in 6 of 14, with the right sign in 10 of 11 changes over 0.1 eV. Lone atoms' binding, nearly all on metals, had a median error of 26% (0.53 eV; always guessing the measured median gives 15%), too strong in 21 of 26, with the right sign in 48 of 62 changes over 0.1 eV. Whether the flat cluster of six is the lower gave the observed wetting in 50 of 59 pairs, and wrongly said 'wets' in 9 and 'does not wet' in 0, while guessing that metals alone are wetted gets 50. No nitride, silica or passivated face was among these. A search of twice the effort from another seed, on 25 random pairs of this sort, ended over 0.1 eV lower for 8 of 129 structures and as much higher for 1 (by at most 1.2 eV, or 11% of that one's binding against free atoms). It found 6 forms that the first hadn't, and missed 3. With a denser mesh (and a metal one layer thicker) or a wider sheet, the binding per atom of 12 clusters of four against free atoms moved by at most 0.09 eV (2%). Heaped less flat moved by at most 0.11 eV (10% of its mean size), but for one case whose new search missed the lowest heap, by 2.0 eV.", "doubts": ["Some of these results are doubtful; see the notes after them."], "energies_eV": {"heaped less flat, for the whole cluster (positive if flat is lower)": {"PBEsol": 0.92, "r²SCAN+rVV10": 0.98, "RPBE": 0.7}, "binding per atom, against lone adatoms": {"PBEsol": 0.41, "r²SCAN+rVV10": 0.43, "RPBE": 0.32}, "binding of the last atom, against a lone adatom": {"PBEsol": 0.6, "r²SCAN+rVV10": 0.63, "RPBE": 0.47}, "energy per atom over the bulk metal": {"PBEsol": 0.23, "r²SCAN+rVV10": 0.26, "RPBE": 0.14}, "binding per atom, against free atoms": {"PBEsol": 3.84, "r²SCAN+rVV10": 3.88, "RPBE": 2.9}, "binding against two clusters, of 4 and 2 atoms": {"PBEsol": 0.92, "r²SCAN+rVV10": 0.97, "RPBE": 0.71}, "binding against two clusters, of 3 and 3 atoms": {"PBEsol": 0.84, "r²SCAN+rVV10": 0.89, "RPBE": 0.65}}, "agreement_on_the_sign": {"heaped less flat, for the whole cluster (positive if flat is lower)": "all 3 methods agree", "binding per atom, against lone adatoms": "all 3 methods agree"}, "structures_in_PBEsol": {"surface_cell_ang": [[10.69, 0.0], [5.35, 9.26]], "flat": {"shape": "planar", "raised_atoms": 0, "distances_between_neighbours_ang": [2.5, 2.5, 2.5, 2.5, 2.5, 2.5, 2.5, 2.5, 2.51], "each_atom's_nearest_in_the_slab_ang": ["Rh 2.47, Rh 2.47, Rh 2.62", "Rh 2.47, Rh 2.47, Rh 2.62", "Rh 2.53, Rh 2.58, Rh 2.58", "Rh 2.53, Rh 2.58, Rh 2.58", "Rh 2.53, Rh 2.58, Rh 2.58", "Rh 2.47, Rh 2.47, Rh 2.62"], "heights_over_the_clean_slab's_highest_atom_but_H_ang": [1.99, 1.99, 2.04, 2.04, 2.04, 1.99], "largest_move_of_a_slab_atom_but_H_ang": 0.06, "bader_charge_e": 0.55, "atoms'_Hirshfeld_moments_muB": [0.0, 0.0, 0.0, 0.0, 0.0, 0.0], "moment_of_the_cell_muB": 0.0, "work_function_eV": 4.46, "binding_within_the_cluster_lifted_off_and_frozen_eV": 12.12, "binding_of_that_frozen_cluster_to_the_slab_eV": 10.93, "distance_to_its_periodic_image_ang": 5.7, "atoms_from_its_middle_ang": ["Cu -2.50 -1.45 -0.02", "Cu 0.00 2.89 -0.03", "Cu -1.25 0.72 0.03", "Cu 1.25 0.72 0.02", "Cu 0.00 -1.44 0.03", "Cu 2.50 -1.45 -0.03"], "nearest_slab_atoms_ang": ["Rh 1.33 -2.36 -1.99", "Rh -1.38 2.33 -1.99", "Rh -2.71 0.03 -1.99", "Rh 2.71 0.03 -1.99", "Rh -1.33 -2.36 -1.99", "Rh 1.38 2.33 -1.99", "Rh 0.00 0.00 -2.05", "Rh -4.02 -2.32 -1.97", "Rh 0.00 4.64 -1.97", "Rh 4.02 -2.32 -1.97"]}, "heaped": {"shape": "three-dimensional", "raised_atoms": 1, "distances_between_neighbours_ang": [2.32, 2.38, 2.38, 2.48, 2.48, 2.5, 2.5, 2.51, 2.55, 2.55], "each_atom's_nearest_in_the_slab_ang": ["Rh 2.53, Rh 2.55, Rh 2.59", "Rh 2.54, Rh 2.54, Rh 2.59", "Rh 2.53, Rh 2.55, Rh 2.59", "Rh 2.48, Rh 2.50, Rh 2.62", "Rh 3.93", "Rh 2.48, Rh 2.50, Rh 2.62"], "heights_over_the_clean_slab's_highest_atom_but_H_ang": [2.03, 2.01, 2.03, 2.01, 3.87, 2.01], "largest_move_of_a_slab_atom_but_H_ang": 0.06, "bader_charge_e": 0.52, "atoms'_Hirshfeld_moments_muB": [0.0, 0.0, 0.0, 0.0, 0.0, 0.0], "moment_of_the_cell_muB": 0.0, "work_function_eV": 4.39, "binding_within_the_cluster_lifted_off_and_frozen_eV": 11.75, "binding_of_that_frozen_cluster_to_the_slab_eV": 10.38, "distance_to_its_periodic_image_ang": 5.7, "atoms_from_its_middle_ang": ["Cu -0.43 -1.70 -0.30", "Cu 0.86 0.50 -0.32", "Cu -1.69 0.47 -0.30", "Cu 2.05 -1.70 -0.31", "Cu -0.34 -0.19 1.54", "Cu -0.45 2.62 -0.31"], "nearest_slab_atoms_ang": ["Rh 0.90 2.06 -2.31", "Rh 2.23 -0.25 -2.31", "Rh 0.85 -2.63 -2.30", "Rh -1.86 2.05 -2.30", "Rh -0.48 -0.28 -2.39", "Rh -3.17 -0.28 -2.29", "Rh -1.83 -2.60 -2.29", "Rh -0.48 4.36 -2.28", "Rh 3.54 -2.59 -2.28"]}}, "lone_adatom": {"binding_against_the_free_atom_eV": {"PBEsol": 3.43, "r²SCAN+rVV10": 3.45, "RPBE": 2.58}, "in_PBEsol": {"each_atom's_nearest_in_the_slab_ang": ["Rh 2.47, Rh 2.47, Rh 2.47"], "heights_over_the_clean_slab's_highest_atom_but_H_ang": [1.91], "largest_move_of_a_slab_atom_but_H_ang": 0.04, "bader_charge_e": 0.18, "atoms'_Hirshfeld_moments_muB": [0.0], "moment_of_the_cell_muB": 0.0, "work_function_eV": 4.89}}, "free_atom's_unpaired_electrons": {"PBEsol": 1.0, "r²SCAN+rVV10": 1.0, "RPBE": 1.0}, "bulk_metal_cohesive_energy_eV": {"PBEsol": 4.08, "r²SCAN+rVV10": 4.14, "RPBE": 3.04}, "clean_slab_in_PBEsol": {"work_function_eV": 5.29}, "other_runs": "Those of the lone adatom, the clean slab and the other references are in this pair's record of two atoms, and each smaller cluster's in its own.", "notes_on_the_results": {"doubts": ["The clean slab is magnetic in r²SCAN+rVV10, which may be an artefact, and the energies there include whatever of that magnetism the metal quenches."]}, "run_times": ["search for a cluster's structures on the learned potential PET-MAD-S v1.6.0 (70 atoms): 291 s on 8 vCPUs (Intel Xeon).", "search for a cluster's structures on the learned potential PET-OMat-S v1.0.0 (70 atoms): 180 s on 8 vCPUs (Intel Xeon).", "PBEsol points of a first look at a cluster (first steps chosen on PET-MAD-S v1.6.0, corrected to them), in the DFT code, 10 runs (70 atoms): 62 to 202 s each on 8 vCPUs (AMD EPYC, Intel Xeon).", "PBEsol points of a first look at a cluster (first steps chosen on PET-OMat-S v1.0.0, corrected to them), in the DFT code, 11 runs (70 atoms): 68 to 104 s each on 8 vCPUs (AMD EPYC, Intel Xeon).", "PBEsol points that relax a cluster, with the search for lower states (first steps chosen on PET-MAD-S v1.6.0, corrected to them), in the DFT code (70 atoms): 312 s on 16 vCPUs (AMD EPYC).", "PBEsol points that relax a cluster, with the search for lower states (first steps chosen on PET-OMat-S v1.0.0, corrected to them), in the DFT code, 2 runs (70 atoms): 279 to 477 s each on 16 vCPUs (AMD EPYC).", "r²SCAN+rVV10 points that relax a cluster, with the search for lower states (first steps chosen on PET-MAD-S v1.6.0, corrected to them), in the DFT code (70 atoms): 949 s on 16 vCPUs (Intel Xeon).", "RPBE points that relax a cluster, with the search for lower states (first steps chosen on PET-MAD-S v1.6.0, corrected to them), in the DFT code (70 atoms): 437 s on 16 vCPUs (AMD EPYC).", "PBEsol single points of a cluster lifted off its slab, with the search for lower states, in the DFT code, 2 runs (6 atoms): 23 to 39 s each on 8 vCPUs (Intel Xeon).", "r²SCAN+rVV10 points that relax a cluster, with the search for lower states (first steps chosen on PET-OMat-S v1.0.0, corrected to them), in the DFT code (70 atoms): 424 s on 16 vCPUs (AMD EPYC).", "RPBE points that relax a cluster, with the search for lower states (first steps chosen on PET-OMat-S v1.0.0, corrected to them), in the DFT code (70 atoms): 398 s on 16 vCPUs (AMD EPYC)."]}